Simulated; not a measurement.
{"formula": "Hf4RuRh3", "space_group": "P4/mmm", "property": "plasma frequency and Fermi velocity", "method": {"name": "r²SCAN", "program": "The DFT code and BoltzTraP2 26.3.1", "known_error": "In our tests on 28 metals, its plasma frequencies missed the measured ones by 13% in the median and were mostly too high, most of all in the magnets Fe and FeSn, at 1.7 and 2.6 times the measured."}, "notes": ["BoltzTraP2 interpolated the bands from 2310 irreducible k-points. The sums over the Fermi surface are at 300 K, without spin–orbit coupling. The plasma frequency is Drude's, unscreened. All electrons are taken to have one mean free path λ, which isn't calculated. Correlations that make electrons heavier are left out."], "structure": {"cell": {"a": 3.265, "c": 12.843}, "sites": [["Hf", "2g", 0, 0, 0.1248], ["Hf", "2g", 0, 0, 0.3752], ["Ru", "1c", 0.5, 0.5, 0], ["Rh", "1d", 0.5, 0.5, 0.5], ["Rh", "2h", 0.5, 0.5, 0.2505]], "relaxed_in": "r²SCAN", "starting_structure": "a guess, made by putting other elements into a known structure and scaling its cell"}, "values": {"plasma_frequency_eV": 5.75, "rms_fermi_velocity_1e5_m_per_s": 5.26, "resistivity_times_mean_free_path_1e-16_ohm_m2": 8.27, "lowest_plasma_frequency_eV": 5.59, "highest_plasma_frequency_eV": 5.83, "resistivity_times_mean_free_path_along_best_axis_1e-16_ohm_m2": 8.19, "resistivity_times_mean_free_path_along_worst_axis_1e-16_ohm_m2": 8.45}, "ground_state": {"method": "r²SCAN", "program": "dft", "energy_above_hull_meV_per_atom": 57, "magnetic_order": "none"}, "notes_on_the_results": {"notes": ["The plasma frequency is 5.83 eV in the ab plane and 5.59 along c, with a root mean square of 5.75. On their own k-mesh, these sums have 0.78 states per eV and atom at the Fermi level.", "The resistivity times λ is 8.19 × 10⁻¹⁶ Ω m² in the ab plane and 8.45 along c, with a harmonic mean of 8.27."]}, "run_times": {"this_property": ["r²SCAN single point with band energies, 2 runs (8 atoms, 324 k-points): 28 s (bands at 72 k-points) and 35 s (bands at 162 k-points) on 4 vCPUs (Intel Xeon).", "r²SCAN single point with band energies, 8 runs (8 atoms, 324 k-points): from 6 s (bands at 360 k-points) to 40 s (bands at 1,155 k-points) on 16 vCPUs, summing to 2.8 min.", "BoltzTraP2, band interpolation and Boltzmann transport, 5 runs (8 atoms, 9 bands): from 6 s (72 irreducible k-points) to 39 s (2,310 irreducible k-points) on 4 vCPUs (AMD EPYC), summing to 72 s.", "Together these used 53 vCPU-minutes."]}}